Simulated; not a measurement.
{"material": "P6₃/mmc Ta₃AlC₂(0001) on R-3 MgTiO₃(01-12)", "family": "metals on semiconductors and insulators", "design": {"substrate": "MgTiO3", "film": "Ta3AlC2", "fit": 1}, "method": "One abrupt interface between two stoichiometric slabs in vacuum, at 0 K, with the film strained to the substrate. Indices are on the axes of each space group's standard setting. Each crystal was relaxed beforehand in r²SCAN+rVV10 in VASP. The learned potential PET-MAD ranked its faces and endings, and with D3 chose the arrangement, and but for magnetic metals and some other magnets set the film's thinning and inner displacements and each slab's far face, which DFT holds as they are. r²SCAN+rVV10 in our DFT code (PAW, 480 eV, dipole correction) relaxed up to 6 Å on each side of the interface, and the same atoms of each slab alone, for up to three pairs of endings. The values are those of the pair with the highest work of separation less the cost of its two cuts, which is the potential's less what the bare slabs gain in DFT. Band edges are those of the unstrained bulk crystals in HSE06, plus any spin–orbit shift from r²SCAN in VASP, lined up by the atoms' potentials in each slab's middle, and followed to the interface along any field there.", "check_against_measurements": {"summary": "The barriers were compared with published measurements on 249 pairs, whatever face was measured and with a pair's two barriers related by its measured gap, and were 0.45 eV off for electrons and 0.53 for holes (root mean square), with the largest misses on wide gaps. Their differences between two substrates under one metal beat predicting none, though for electrons only narrowly without the gaps of over 5 eV, but those between two metals on one substrate didn't: they were 0.44 eV off against 0.38, though 70% of those measured at 0.2 eV or more had the right sign. The works were compared with those of 62 pairs, mostly from liquid drops on ceramics or glass and then raised by 28% (the median by which the solid metals' calculated surface energies exceed their liquids' measured surface tensions), and were 0.76 J/m² too high on average, most of all on nitrides, SiC and diamond, and their differences were worse than predicting none (1.04 against 0.54 J/m²). The dipole is unchecked. Where two metals' barriers were calculated to differ by 0.65 eV or more, the measured difference was typically a third of that, so a ranking of metals is the calculation's, and may not hold in real contacts. The 25 electron barriers that were calculated at 0.6 eV or less, with 1.5 eV or more for holes, were 0.5 eV too low on average. About a fifth of the library was added after this comparison: most of its magnets, ordered alloys and semimetals, every crystal of over 24 atoms, and those with Pr, Nd or a noble gas. Eleven electron barriers with those metals, seven of them Cr's, were then 0.77 eV off, or 0.43 without Cr on BN, which was 2.2 eV too low. Three more were stopped unfinished.", "properties": {"electron barrier": {"bar": "missed, with an error in a change of substrate of 0.63 eV, against a bar of 0.40 and 1.31 for predicting no change", "least_change_taken_as_resolved": "0.65 eV"}, "hole barrier": {"bar": "missed, with an error in a change of substrate of 0.80 eV, against a bar of 0.40 and 1.71 for predicting no change", "least_change_taken_as_resolved": "0.8 eV"}}, "failed": {"a barrier's change between two metals on one substrate": "an error of 0.44 eV, against a bar of 0.40 and 0.38 for predicting no change", "work of separation": "an error in a change of 1.04 J/m², against a bar of 0.45 and 0.54 for predicting no change"}}, "known_limit": "Against measurements of liquid metals on crystals with a gap, this method's works of separation did worse than predicting no change. They are those of ideal, clean faces, and can be many times the measured ones, above all on diamond, SiC and nitrides. Our DFT code often warns that a k-mesh, which is shifted off Γ, lacks the crystal's symmetry. For 107 bulk crystals with that warning, the HSE06 gaps were within 0.1 eV of VASP's. Its effect on the slabs is untested.", "warnings": ["Nothing tests how far the two crystals would react in time, or whether this interface could be grown. Other faces, endings or oxygen contents can give very different values."], "substrate": {"formula": "MgTiO3", "space_group": "R-3", "lattice_lengths_A": [5.045, 5.045, 13.805], "face": "(01-12)", "cells_in_the_ending": 1, "outer_planes_before_relaxing": "O₂, MgTi at 0.4 Å, O₂ at 1.2 Å, MgTiO at 2.1 Å", "on_the_relaxed_bare_face": "each element's outermost atom lies at a depth of 0.0 Å for O, 0.4 Å for Mg and 0.5 Å for Ti", "hse06_gap_eV": 5.27, "r2scan_rvv10_gap_without_spin_orbit_coupling_eV": 4.02, "spin_orbit_coupling_included": false, "bare_ionisation_energy_eV": 7.64, "bare_electron_affinity_eV": 2.37}, "film": {"formula": "Ta3AlC2", "space_group": "P6_3/mmc", "lattice_lengths_A": [3.081, 3.081, 19.154], "face": "(0001)", "cells_in_the_ending": 1, "outer_planes_before_relaxing": "Ta, C at 1.3 Å, Ta at 2.6 Å", "on_the_relaxed_bare_face": "each element's outermost atom lies at a depth of 0.0 Å for Ta, 1.2 Å for C and 7.3 Å for Al", "note": "The lattice lengths are the unstrained crystal's, and the bare levels the strained film's.", "bare_work_function_eV": 5.05}, "fit": "10 cells of Ta₃AlC₂(0001) on 3 of MgTiO₃(01-12), with [1-100] along [01-1-1], in 82.4 Å² and 270 atoms; the film is strained by +2.0% and −1.8% in the plane and +0.1% along its normal", "values": {"electron_barrier_eV": 0.85, "hole_barrier_eV": 4.41, "work_of_separation_J_per_m2": 2.39, "shortest_distance_across_A": 2.06, "interface_dipole_eV": 1.83}, "standard_errors": {}, "definitions": {"electron_barrier_eV": "The substrate's conduction edge less the Fermi level.", "hole_barrier_eV": "The Fermi level less the substrate's valence edge.", "work_of_separation_J_per_m2": "The energy to part the interface into two relaxed slabs, with the film still strained.", "shortest_distance_across_A": "The shortest distance between an atom of the substrate and one of the film.", "interface_dipole_eV": "How far joining raises the film's levels against the substrate's, from where a common vacuum level puts them."}, "search": ["the learned potential PET-MAD, with D3's dispersion, relaxed 32 placings of 2 pairs of endings, and has a work of separation of 2.67 J/m² for this one", "MgTiO₃ ends, before relaxing and in one cell of its face, in O₂, MgTi at 0.4 Å, O₂ at 1.2 Å, MgTiO at 2.1 Å", "Ta₃AlC₂ ends, before relaxing and in one cell of its face, in Ta, C at 1.3 Å, Ta at 2.6 Å"], "other_endings": ["in the same DFT with Ta₃AlC₂ ending in Al, Ta at 2.2 Å, which ranks 0.58 J/m² behind: electron barrier 0.67 eV, hole barrier 4.60 eV, dipole +1.17 eV and work of separation 1.81 J/m², with a bare work function of 4.21 eV for Ta₃AlC₂ and Al–O nearest across (its joined cell's furthest atom, of O, moved 0.65 Å)"], "bonding": "shortest distance across 2.06 Å (Ta–O, the film's atom first); contacts within 1.17 times their covalent radii and 0.7 Å of both atoms' shortest: Ta–O 10.9 per nm² at 2.06–2.71 Å, Ta–Ti 4.9 per nm² at 2.78–3.07 Å, Ta–Mg 3.6 per nm² at 2.93–3.51 Å", "structure": {"cell_A": [[0.0, 5.446, 0.0], [-15.134, 0.0, 0.0], [0.0, 0.0, 50.4]], "symbols": "O O Ti Mg O O Mg Ti O O O O Ti Mg O O Mg Ti O O O O Ti Mg O O Mg Ti O O O O Ti Mg O O Mg Ti O O O O Ti Mg O O Mg Ti O O O O Ti Mg O O Mg Ti O O O O Ti Mg O O Mg Ti O O O O Ti Mg O O Mg Ti O O O O Ti Mg O O Mg Ti O O O O Ti Mg O O Mg Ti O O O O Ti Mg O O Mg Ti O O O O Ti Mg O O Mg Ti O O O O Ti Mg O O Mg Ti O O O O Ti Mg O O Mg Ti O O O O Ti Mg O O Mg Ti O O Al Ta C Ta C Ta Al Ta C Ta C Ta Al Ta C Ta C Ta Al Ta C Ta C Ta Al Ta C Ta C Ta Al Ta C Ta C Ta Al Ta C Ta C Ta Al Ta C Ta C Ta Al Ta C Ta C Ta Al Ta C Ta C Ta Al Ta C Ta C Ta Al Ta C Ta C Ta Al Ta C Ta C Ta Al Ta C Ta C Ta Al Ta C Ta C Ta Al Ta C Ta C Ta Al Ta C Ta C Ta Al Ta C Ta C Ta Al Ta C Ta C Ta Al Ta C Ta C Ta", "substrate_atoms": 150, "positions_from_the_learned_potential_A": [[-5.75, 3.89, 7.2], [-6.65, 1.09, 7.32], [-10.28, 0.08, 7.72], [-7.44, 2.95, 7.63], [-9.03, 1.64, 8.19], [-8.5, 4.52, 8.34], [-10.02, 3.15, 9.09], [-7.67, 0.56, 9.07], [-5.89, 5.25, 9.44], [-6.85, 2.48, 9.57], [-8.28, 0.66, 10.83], [-9.24, 3.35, 10.97], [-7.55, 2.6, 11.26], [-5.05, 5.29, 11.28], [-6.58, 4.0, 12.0], [-6.03, 1.43, 12.09], [-7.57, 0.13, 12.81], [-5.04, 2.84, 12.82], [-8.41, 2.08, 13.11], [-9.39, 4.78, 13.22], [-5.74, 2.99, 14.55], [-6.73, 0.24, 14.66], [-10.09, 4.92, 14.95], [-7.57, 2.19, 14.96], [-9.11, 0.89, 15.68], [-8.55, 3.77, 15.78], [-10.09, 2.47, 16.5], [-7.57, 5.18, 16.51], [-5.89, 4.41, 16.8], [-6.87, 1.67, 16.91], [-8.26, 5.33, 18.24], [-9.25, 2.58, 18.35], [-7.57, 1.81, 18.64], [-5.04, 4.52, 18.65], [-6.58, 3.21, 19.39], [-6.03, 0.66, 19.48], [-7.53, 4.82, 20.18], [-5.04, 2.06, 20.19], [-8.42, 1.33, 20.51], [-9.37, 4.02, 20.58], [-5.74, 2.22, 21.92], [-6.68, 4.9, 22.04], [-10.04, 4.16, 22.25], [-7.55, 1.44, 22.35], [-9.08, 0.12, 22.97], [-8.68, 3.02, 23.19], [-10.01, 1.65, 23.81], [-7.57, 4.47, 23.88], [-6.0, 3.5, 24.22], [-6.92, 0.8, 24.33], [-0.71, 3.89, 7.2], [-1.61, 1.09, 7.32], [-5.23, 0.08, 7.72], [-2.39, 2.95, 7.63], [-3.98, 1.64, 8.19], [-3.46, 4.52, 8.34], [-4.98, 3.15, 9.09], [-2.63, 0.56, 9.07], [-0.84, 5.25, 9.44], [-1.81, 2.48, 9.57], [-3.24, 0.66, 10.83], [-4.2, 3.35, 10.97], [-2.51, 2.6, 11.26], [-0.0, 5.29, 11.28], [-1.53, 4.0, 12.0], [-0.98, 1.43, 12.09], [-2.52, 0.13, 12.81], [-0.0, 2.84, 12.82], [-3.36, 2.08, 13.11], [-4.35, 4.78, 13.22], [-0.7, 2.99, 14.55], [-1.68, 0.24, 14.66], [-5.04, 4.92, 14.95], [-2.52, 2.19, 14.96], [-4.06, 0.89, 15.68], [-3.51, 3.77, 15.78], [-5.04, 2.47, 16.5], [-2.52, 5.18, 16.51], [-0.84, 4.41, 16.8], [-1.83, 1.67, 16.91], [-3.22, 5.33, 18.24], [-4.2, 2.58, 18.35], [-2.52, 1.81, 18.64], [-0.0, 4.52, 18.65], [-1.53, 3.21, 19.38], [-0.98, 0.66, 19.47], [-2.53, 4.8, 20.16], [-0.01, 2.06, 20.16], [-3.37, 1.3, 20.51], [-4.34, 4.0, 20.62], [-0.7, 2.21, 21.9], [-1.68, 4.87, 21.99], [-5.01, 4.12, 22.34], [-2.53, 1.36, 22.36], [-4.07, 0.06, 23.2], [-3.52, 2.95, 23.21], [-5.06, 1.72, 23.83], [-2.47, 4.39, 23.99], [-0.68, 3.56, 24.15], [-1.72, 0.72, 24.25], [-10.8, 3.89, 7.2], [-11.69, 1.09, 7.32], [-0.19, 0.08, 7.72], [-12.48, 2.95, 7.63], [-14.07, 1.64, 8.19], [-13.55, 4.52, 8.34], [-15.07, 3.15, 9.09], [-12.72, 0.56, 9.07], [-10.93, 5.25, 9.44], [-11.9, 2.48, 9.57], [-13.32, 0.66, 10.83], [-14.29, 3.35, 10.97], [-12.6, 2.6, 11.26], [-10.09, 5.29, 11.28], [-11.62, 4.0, 12.0], [-11.07, 1.43, 12.09], [-12.61, 0.13, 12.81], [-10.09, 2.84, 12.82], [-13.45, 2.08, 13.11], [-14.44, 4.78, 13.22], [-10.79, 2.99, 14.55], [-11.77, 0.24, 14.66], [-15.13, 4.92, 14.95], [-12.61, 2.19, 14.96], [-14.15, 0.89, 15.68], [-13.6, 3.77, 15.78], [-15.13, 2.47, 16.5], [-12.61, 5.18, 16.51], [-10.93, 4.41, 16.8], [-11.91, 1.67, 16.91], [-13.31, 5.33, 18.24], [-14.29, 2.58, 18.35], [-12.61, 1.81, 18.64], [-10.09, 4.52, 18.65], [-11.62, 3.21, 19.42], [-11.06, 0.65, 19.52], [-12.62, 4.81, 20.22], [-10.09, 2.06, 20.18], [-13.46, 1.29, 20.47], [-14.42, 3.98, 20.59], [-10.82, 2.29, 22.0], [-11.71, 5.0, 22.21], [-0.05, 4.12, 22.28], [-12.63, 1.45, 22.26], [-14.13, 0.13, 23.03], [-13.52, 3.02, 23.09], [-15.13, 1.67, 23.79], [-12.77, 4.47, 23.91], [-10.93, 4.04, 24.82], [-12.17, 1.21, 24.85], [-6.23, 5.1, 43.2], [-6.23, 3.29, 41.01], [-7.74, 4.22, 39.77], [-6.23, 5.14, 38.46], [-6.23, 3.33, 37.15], [-7.74, 4.26, 35.89], [-6.23, 5.19, 33.67], [-7.74, 4.26, 31.45], [-6.24, 3.33, 30.2], [-6.26, 5.12, 28.87], [-7.77, 4.22, 27.56], [-6.22, 3.32, 26.29], [-9.25, 5.1, 43.2], [-9.26, 3.29, 41.01], [-10.77, 4.22, 39.77], [-9.25, 5.14, 38.46], [-9.25, 3.33, 37.15], [-10.77, 4.26, 35.89], [-9.25, 5.19, 33.67], [-10.77, 4.26, 31.45], [-9.24, 3.33, 30.19], [-9.24, 5.14, 28.89], [-10.77, 4.17, 27.61], [-9.29, 3.33, 26.3], [-7.74, 2.38, 43.2], [-7.74, 0.57, 41.01], [-9.25, 1.49, 39.77], [-7.74, 2.41, 38.46], [-7.74, 0.61, 37.15], [-9.25, 1.54, 35.89], [-7.74, 2.46, 33.67], [-9.25, 1.54, 31.45], [-7.74, 0.61, 30.2], [-7.75, 2.39, 28.83], [-9.27, 1.49, 27.54], [-7.76, 0.59, 26.26], [-12.28, 5.1, 43.2], [-12.28, 3.29, 41.01], [-13.79, 4.22, 39.77], [-12.28, 5.14, 38.46], [-12.28, 3.33, 37.15], [-13.79, 4.26, 35.89], [-12.28, 5.19, 33.67], [-13.79, 4.26, 31.45], [-12.28, 3.31, 30.21], [-12.29, 5.09, 28.91], [-13.78, 4.19, 27.55], [-12.26, 3.21, 26.32], [-10.77, 2.38, 43.2], [-10.77, 0.57, 41.01], [-12.28, 1.49, 39.77], [-10.77, 2.41, 38.46], [-10.77, 0.61, 37.15], [-12.28, 1.54, 35.89], [-10.77, 2.46, 33.67], [-12.28, 1.54, 31.45], [-10.77, 0.59, 30.21], [-10.75, 2.38, 28.9], [-12.26, 1.44, 27.63], [-10.79, 0.5, 26.33], [-0.17, 5.1, 43.2], [-0.18, 3.29, 41.01], [-1.69, 4.22, 39.77], [-0.17, 5.14, 38.46], [-0.17, 3.33, 37.15], [-1.69, 4.26, 35.89], [-0.17, 5.19, 33.67], [-1.69, 4.26, 31.45], [-0.17, 3.34, 30.2], [-0.16, 5.13, 28.85], [-1.67, 4.23, 27.59], [-0.19, 3.38, 26.21], [-13.79, 2.38, 43.2], [-13.8, 0.57, 41.01], [-0.17, 1.49, 39.77], [-13.79, 2.41, 38.46], [-13.79, 0.61, 37.15], [-0.17, 1.54, 35.89], [-13.79, 2.46, 33.67], [-0.17, 1.54, 31.45], [-13.79, 0.6, 30.2], [-13.8, 2.41, 28.88], [-0.14, 1.53, 27.55], [-13.72, 0.58, 26.36], [-3.2, 5.1, 43.2], [-3.2, 3.29, 41.01], [-4.71, 4.22, 39.77], [-3.2, 5.14, 38.46], [-3.2, 3.33, 37.15], [-4.71, 4.26, 35.89], [-3.2, 5.19, 33.67], [-4.71, 4.26, 31.45], [-3.2, 3.32, 30.2], [-3.18, 5.13, 28.92], [-4.73, 4.2, 27.63], [-3.22, 3.31, 26.49], [-1.69, 2.38, 43.2], [-1.69, 0.57, 41.01], [-3.2, 1.49, 39.77], [-1.69, 2.41, 38.46], [-1.69, 0.61, 37.15], [-3.2, 1.54, 35.89], [-1.69, 2.46, 33.67], [-3.2, 1.54, 31.45], [-1.67, 0.61, 30.2], [-1.65, 2.39, 28.87], [-3.18, 1.47, 27.62], [-1.66, 0.63, 26.26], [-4.71, 2.38, 43.2], [-4.72, 0.57, 41.01], [-6.23, 1.49, 39.77], [-4.71, 2.41, 38.46], [-4.71, 0.61, 37.15], [-6.23, 1.54, 35.89], [-4.71, 2.46, 33.67], [-6.23, 1.54, 31.45], [-4.72, 0.6, 30.2], [-4.74, 2.41, 28.9], [-6.24, 1.5, 27.53], [-4.66, 0.56, 26.5]], "relaxed_positions_A": [[-5.75, 3.89, 7.2], [-6.65, 1.09, 7.32], [-10.28, 0.08, 7.72], [-7.44, 2.95, 7.63], [-9.03, 1.64, 8.19], [-8.5, 4.52, 8.34], [-10.02, 3.15, 9.09], [-7.67, 0.56, 9.07], [-5.89, 5.25, 9.44], [-6.85, 2.48, 9.57], [-8.28, 0.66, 10.83], [-9.24, 3.35, 10.97], [-7.55, 2.6, 11.26], [-5.05, 5.29, 11.28], [-6.58, 4.0, 12.0], [-6.03, 1.43, 12.09], [-7.57, 0.13, 12.81], [-5.04, 2.84, 12.82], [-8.41, 2.08, 13.11], [-9.39, 4.78, 13.22], [-5.74, 2.99, 14.55], [-6.73, 0.24, 14.66], [-10.09, 4.92, 14.95], [-7.57, 2.19, 14.96], [-9.11, 0.89, 15.68], [-8.55, 3.77, 15.78], [-10.09, 2.47, 16.5], [-7.57, 5.18, 16.51], [-5.89, 4.41, 16.8], [-6.87, 1.67, 16.91], [-8.26, 5.33, 18.24], [-9.25, 2.58, 18.35], [-7.57, 1.81, 18.64], [-5.04, 4.52, 18.65], [-6.59, 3.22, 19.36], [-6.04, 0.67, 19.46], [-7.52, 4.82, 20.21], [-5.04, 2.07, 20.21], [-8.43, 1.33, 20.51], [-9.37, 4.03, 20.59], [-5.78, 2.21, 21.92], [-6.7, 4.93, 22.06], [-10.02, 4.18, 22.28], [-7.58, 1.45, 22.4], [-9.11, 0.16, 23.01], [-8.7, 3.03, 23.25], [-10.15, 1.69, 23.82], [-7.58, 4.48, 23.9], [-6.0, 3.5, 24.2], [-6.84, 0.8, 24.4], [-0.71, 3.89, 7.2], [-1.61, 1.09, 7.32], [-5.23, 0.08, 7.72], [-2.39, 2.95, 7.63], [-3.98, 1.64, 8.19], [-3.46, 4.52, 8.34], [-4.98, 3.15, 9.09], [-2.63, 0.56, 9.07], [-0.84, 5.25, 9.44], [-1.81, 2.48, 9.57], [-3.24, 0.66, 10.83], [-4.2, 3.35, 10.97], [-2.51, 2.6, 11.26], [-0.0, 5.29, 11.28], [-1.53, 4.0, 12.0], [-0.98, 1.43, 12.09], [-2.52, 0.13, 12.81], [0.0, 2.84, 12.82], [-3.36, 2.08, 13.11], [-4.35, 4.78, 13.22], [-0.7, 2.99, 14.55], [-1.68, 0.24, 14.66], [-5.04, 4.92, 14.95], [-2.52, 2.19, 14.96], [-4.06, 0.89, 15.68], [-3.51, 3.77, 15.78], [-5.04, 2.47, 16.5], [-2.52, 5.18, 16.51], [-0.84, 4.41, 16.8], [-1.83, 1.67, 16.91], [-3.22, 5.33, 18.24], [-4.2, 2.58, 18.35], [-2.52, 1.81, 18.64], [0.0, 4.52, 18.65], [-1.54, 3.21, 19.36], [-0.99, 0.67, 19.46], [-2.54, 4.79, 20.18], [-0.0, 2.07, 20.19], [-3.38, 1.3, 20.5], [-4.36, 3.99, 20.62], [-0.7, 2.18, 21.91], [-1.68, 4.86, 21.99], [-5.03, 4.13, 22.37], [-2.53, 1.37, 22.38], [-4.08, 0.08, 23.13], [-3.52, 2.96, 23.2], [-5.05, 1.72, 23.8], [-2.47, 4.41, 23.97], [-0.68, 3.54, 24.15], [-1.71, 0.69, 24.24], [-10.8, 3.89, 7.2], [-11.69, 1.09, 7.32], [-0.19, 0.08, 7.72], [-12.48, 2.95, 7.63], [-14.07, 1.64, 8.19], [-13.55, 4.52, 8.34], [-15.07, 3.15, 9.09], [-12.72, 0.56, 9.07], [-10.93, 5.25, 9.44], [-11.9, 2.48, 9.57], [-13.32, 0.66, 10.83], [-14.29, 3.35, 10.97], [-12.6, 2.6, 11.26], [-10.09, 5.29, 11.28], [-11.62, 4.0, 12.0], [-11.07, 1.43, 12.09], [-12.61, 0.13, 12.81], [-10.09, 2.84, 12.82], [-13.45, 2.08, 13.11], [-14.44, 4.78, 13.22], [-10.79, 2.99, 14.55], [-11.77, 0.24, 14.66], [-15.13, 4.92, 14.95], [-12.61, 2.19, 14.96], [-14.15, 0.89, 15.68], [-13.6, 3.77, 15.78], [-15.13, 2.47, 16.5], [-12.61, 5.18, 16.51], [-10.93, 4.41, 16.8], [-11.91, 1.67, 16.91], [-13.31, 5.33, 18.24], [-14.29, 2.58, 18.35], [-12.61, 1.81, 18.64], [-10.09, 4.52, 18.65], [-11.62, 3.22, 19.39], [-11.06, 0.66, 19.5], [-12.63, 4.79, 20.24], [-10.09, 2.07, 20.2], [-13.45, 1.28, 20.46], [-14.43, 3.96, 20.6], [-10.83, 2.29, 21.96], [-11.69, 5.0, 22.16], [-0.06, 4.11, 22.35], [-12.64, 1.45, 22.28], [-14.11, 0.1, 23.04], [-13.51, 3.0, 23.12], [-15.13, 1.64, 23.8], [-12.69, 4.47, 23.88], [-10.97, 3.76, 24.73], [-12.05, 0.98, 24.69], [-6.28, 5.04, 43.22], [-6.28, 3.23, 41.03], [-7.79, 4.16, 39.78], [-6.28, 5.08, 38.48], [-6.28, 3.27, 37.17], [-7.79, 4.2, 35.9], [-6.28, 5.13, 33.68], [-7.79, 4.2, 31.46], [-6.28, 3.28, 30.21], [-6.28, 5.07, 28.9], [-7.81, 4.17, 27.58], [-6.27, 3.3, 26.28], [-9.3, 5.04, 43.22], [-9.31, 3.23, 41.03], [-10.82, 4.16, 39.78], [-9.3, 5.08, 38.48], [-9.3, 3.27, 37.17], [-10.82, 4.2, 35.9], [-9.3, 5.13, 33.68], [-10.82, 4.2, 31.46], [-9.3, 3.27, 30.21], [-9.3, 5.08, 28.93], [-10.81, 4.14, 27.59], [-9.33, 3.26, 26.3], [-7.79, 2.32, 43.22], [-7.79, 0.51, 41.03], [-9.3, 1.43, 39.78], [-7.79, 2.35, 38.48], [-7.79, 0.55, 37.17], [-9.3, 1.48, 35.9], [-7.79, 2.4, 33.68], [-9.3, 1.48, 31.46], [-7.79, 0.56, 30.21], [-7.79, 2.35, 28.87], [-9.31, 1.44, 27.6], [-7.81, 0.54, 26.3], [-12.33, 5.04, 43.22], [-12.33, 3.23, 41.03], [-13.84, 4.16, 39.78], [-12.33, 5.08, 38.48], [-12.33, 3.27, 37.17], [-13.84, 4.2, 35.9], [-12.33, 5.13, 33.68], [-13.84, 4.2, 31.46], [-12.33, 3.27, 30.21], [-12.33, 5.07, 28.91], [-13.84, 4.15, 27.57], [-12.32, 3.22, 26.33], [-10.82, 2.32, 43.22], [-10.82, 0.51, 41.03], [-12.33, 1.43, 39.78], [-10.82, 2.35, 38.48], [-10.82, 0.55, 37.17], [-12.33, 1.48, 35.9], [-10.82, 2.4, 33.68], [-12.33, 1.48, 31.46], [-10.82, 0.55, 30.21], [-10.82, 2.35, 28.89], [-12.32, 1.41, 27.59], [-10.82, 0.49, 26.35], [-0.22, 5.04, 43.22], [-0.23, 3.23, 41.03], [-1.74, 4.16, 39.78], [-0.22, 5.08, 38.48], [-0.22, 3.27, 37.17], [-1.74, 4.2, 35.9], [-0.22, 5.13, 33.68], [-1.74, 4.2, 31.46], [-0.22, 3.28, 30.2], [-0.22, 5.08, 28.87], [-1.73, 4.18, 27.58], [-0.24, 3.3, 26.24], [-13.84, 2.32, 43.22], [-13.85, 0.51, 41.03], [-0.22, 1.43, 39.78], [-13.84, 2.35, 38.48], [-13.84, 0.55, 37.17], [-0.22, 1.48, 35.9], [-13.84, 2.4, 33.68], [-0.22, 1.48, 31.46], [-13.85, 0.55, 30.2], [-13.85, 2.35, 28.89], [-0.2, 1.46, 27.55], [-13.76, 0.51, 26.34], [-3.25, 5.04, 43.22], [-3.25, 3.23, 41.03], [-4.76, 4.16, 39.78], [-3.25, 5.08, 38.48], [-3.25, 3.27, 37.17], [-4.76, 4.2, 35.9], [-3.25, 5.13, 33.68], [-4.76, 4.2, 31.46], [-3.25, 3.27, 30.2], [-3.25, 5.08, 28.9], [-4.78, 4.14, 27.61], [-3.26, 3.24, 26.42], [-1.74, 2.32, 43.22], [-1.74, 0.51, 41.03], [-3.25, 1.43, 39.78], [-1.74, 2.35, 38.48], [-1.74, 0.55, 37.17], [-3.25, 1.48, 35.9], [-1.74, 2.4, 33.68], [-3.25, 1.48, 31.46], [-1.73, 0.56, 30.2], [-1.73, 2.35, 28.87], [-3.25, 1.4, 27.59], [-1.71, 0.57, 26.3], [-4.76, 2.32, 43.22], [-4.77, 0.51, 41.03], [-6.28, 1.43, 39.78], [-4.76, 2.35, 38.48], [-4.76, 0.55, 37.17], [-6.28, 1.48, 35.9], [-4.76, 2.4, 33.68], [-6.28, 1.48, 31.46], [-4.76, 0.55, 30.21], [-4.77, 2.35, 28.89], [-6.29, 1.45, 27.54], [-4.77, 0.48, 26.44]], "largest_force_eV_per_A": 0.078}, "run_times": ["structure search with the learned potential PET-MAD and D3 (270 atoms): 541 s on 16 vCPUs (AMD EPYC).", "r²SCAN+rVV10 potentials and edges of a bulk crystal in our DFT code (10 atoms): 5 s on 16 vCPUs (AMD EPYC).", "HSE06 band edges of a bulk crystal in our DFT code (10 atoms): 7 s on 16 vCPUs (AMD EPYC).", "r²SCAN+rVV10 relaxation of a slab in our DFT code, 5 runs (120 to 270 atoms): 289 to 2,854 s each on 16 vCPUs (Intel Xeon).", "r²SCAN+rVV10 single point of a slab in our DFT code, 2 runs (270 atoms): 326 to 341 s each on 60 vCPUs (Intel Xeon).", "r²SCAN+rVV10 single point of a slab in our DFT code, 3 runs (120 to 150 atoms): 89 to 263 s each on 16 vCPUs (AMD EPYC, Intel Xeon)."]}